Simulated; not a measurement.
{"formula": "FrRu(SO4)2", "space_group": "C2/m", "property": "magnetic ground state among collinear orders", "method": {"name": "r²SCAN", "program": "dft", "known_error": "On insulators without a U in our tests, it told rightly whether a magnet has a net moment or is an antiferromagnet in 124 of 135, missed measured ordered moments by 0.4 μB on average, and gave an order to 9 of 22 that really have none."}, "notes": ["The moments are spins alone, and a site's is that within a sphere whose radius is about 0.4 of its atom's shortest bond. That holds only a third to three quarters of a 4d or 5d ion's spin.", "The values with spin–orbit coupling rest on a further run, with no atom moved and the spins started along c. All the others leave it out.", "Nearly all the compounds of Fr from which the hull is built are copies of like elements' compounds, so a missing competing phase is likelier than usual.", "The magnetic orders were compared without spin–orbit coupling, which is strong on Ru, and can change which is lowest."], "caution": "Some of these results are doubtful; see the notes after them.", "structure": {"cell": {"a": 8.191, "b": 5.226, "c": 8.845, "beta": 96.39}, "sites": [["Fr", "2a", 0, 0, 0], ["Ru", "2c", 0, 0, 0.5], ["S", "4i", 0.3802, 0, 0.6738], ["O", "4i", 0.2535, 0, 0.5427], ["O", "4i", 0.3208, 0, 0.8221], ["O", "8j", 0.0098, 0.2699, 0.3359]], "relaxed_in": "r²SCAN", "starting_structure": "a guess, made by putting other elements into another crystal's structure, with its cell estimated from like compounds, by learned potentials and a fit to DFT's volumes"}, "values": {"magnetic_order": "antiferromagnetic", "kind_of_order_is_decided_in_this_method": true, "net_moment_μB_per_formula_unit": 0.0, "site_moments_μB": {"Ru": [0.61, -0.61]}, "with_spin_orbit": {"sizes_of_spin_moments_μB": {"Ru": 0.61}}, "without_it_on_the_same_k_points": {"sizes_of_spin_moments_μB": {"Ru": 0.61}}, "list_of_orders": [{"order": "the ground state's order (spins opposed in half of the Ru–Ru pairs at 4.85 Å and all at 8.85 Å)", "energy_meV_per_magnetic_atom": -18.9}, {"order": "spins opposed in half of the Ru–Ru pairs at 4.85 Å and none at 8.85 Å", "energy_meV_per_magnetic_atom": -18.9}, {"order": "spins opposed in all of the Ru–Ru pairs at 4.85 Å and all at 8.85 Å", "energy_meV_per_magnetic_atom": -0.9}, {"order": "spins opposed in all of the Ru–Ru pairs at 4.85 Å and none at 8.85 Å", "energy_meV_per_magnetic_atom": -0.9}, {"order": "parallel spins", "energy_meV_per_magnetic_atom": 0}]}, "ground_state": {"method": "r²SCAN", "program": "dft", "energy_above_hull_meV_per_atom": 0}, "notes_on_the_results": {"notes": ["By their coarse meshes of k-points, the list's energies can be several meV off.", "Spins are opposed in half of the Ru–Ru pairs at 4.86 Å and in all at 5.23 Å. The spins form alternating (1 1 −1) layers, 4.0 Å apart.", "This is the lowest state found from seven collinear starts. The list's distances and energies, per Ru, are from rougher runs with fewer k-points, on the structure relaxed from parallel spins. With the two compared states relaxed and with the full k-points, this state lies 19.2 meV per Ru below parallel spins. The list leaves out further states, from 0.0 up.", "Without a U, the gap in r²SCAN of a compound with moments on an open d shell can be several times too narrow."]}}